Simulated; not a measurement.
{"reaction": "SiClI2CH3 + HI → SiClI3 + CH4", "what": "Protolysis in the gas: the I of HI takes the place of CH3 on Si, and that leaves with its H.", "about": "One reaction of two uncharged molecules in the gas. The first is a precursor for atomic layer or chemical vapour deposition, a fragment of one or the product of its earlier exchanges, and the other a co-reactant, etchant, by-product or radical that it may meet. Such reactions run where doses overlap, and are only analogues of those on a surface. The reaction was listed by rule, so the same pair may react faster in another way, and its molecules may never have been made. Each is taken as a monomer, though some, such as BH3 and many of Al's, dimerise. Formulas show which atoms are joined, and no multiple bonds.", "method": {"program": "PySCF 2.15.1, in Gaussian basis sets with density fitting. Elements beyond Kr have scalar-relativistic core potentials, and lighter ones no relativity.", "search": "The learned potential OrbMol-v2 searched each molecule's shapes, conformers and spins. It sought the path from random guesses with the bonds half made, and by drawing the free molecules together, and followed each saddle down on both sides. Isomers of one complex are taken to interconvert freely.", "structures": "The lowest few forms of each molecule and the lowest path's saddles were relaxed in ωB97X-D3(BJ), in def2-TZVP with def2-SVP on C and H. So were that path's intermediates, and the reactants' complex and the deepest one where the potential binds them by over 34 kJ/mol, in one whole spin. That functional also gave the harmonic vibrations (by finite differences), the dipoles, the Mayer bond orders and the Hirshfeld charges, whose free atoms are spherical, spin-restricted Hartree–Fock ones.", "energies": "Single points on those structures in def2-TZVPD, with no counterpoise correction. ωB97M-V is the main method, and each molecule has the spin that is lowest in it. Open shells are unrestricted, and so is a singlet saddle, pair's complex or molecule with a partly filled d shell, where ωB97X-D3(BJ) finds that lower. Those states were tested for stability only in that functional, from which the others start. The d⁰ molecules of Cr, Ru and Os were tested too, unless a doubt says otherwise, but are taken as open shells only where all four functionals prefer that by 8 kJ/mol or more, since exact exchange favours it. Other singlet molecules are restricted and untested. r²SCAN has no exact exchange, and usually puts barriers too low. Spin–orbit coupling is left out, but for the levels of free O, OH and halogen atoms, which are from separate first-order PBE0 runs in our DFT code.", "CCSD(T)": "On restricted Hartree–Fock orbitals with a frozen core, in def2-TZVPP, plus MP2's change on going to def2-QZVPP. It isn't extrapolated to a complete basis. Transition metals' outer s and p shells, and the d shells of Ga to Br and In to I, are correlated in these valence bases with no counterpoise correction, which overbinds their saddles and complexes (by up to 26 kJ/mol, or 39%, in a few tests in MP2).", "thermal_terms": "Ideal gases at 1 bar, of rigid rotors with unscaled harmonic vibrations, each in one conformer. The entropy of modes under about 100 cm⁻¹ is damped by Grimme's formula. All the methods share these terms.", "rates": "Transition-state theory from the free reactants over each saddle, with Eckart's tunnelling. That is in series with their meeting, as hard spheres 5 Å across, and with the products' parting, by detailed balance with such a meeting (or for a single product, with its falling apart at kT/h). They're forward rates, in the limit of high pressure, with any complex in a steady state. An error of 10 kJ/mol changes one eightfold at 300 °C. The shared entropies' error can be tenfold too, and isn't in the spread."}, "known_errors": ["Against measurements on small molecules, ωB97M-V missed three of our five marks. Its reaction enthalpies are off by 7 kJ/mol on average (8%) in 27 cases with no transition metal, which passed, and by 20 (24%) in 14 with one, which missed. Its 16 rates of abstraction are off threefold on average, which passed. Its 12 other rates are off twentyfold, and their changes between like cases by 106%, which missed. The worst are its only two of transition metals: Ti(NMe2)4 with NH3 is ten million times too slow, for no known reason, and Fe(CO)4 with H2, which changes spin, 20,000 times too fast. Its 20 activation energies are off by 7 kJ/mol (42%), which missed. In that order CCSD(T), which lacks that Ti case, is off by 6%, 16%, elevenfold, eightfold and 21%. Four more cases have no calculated rate. Nearly all the rates are of silanes and germanes, and none is of Mo, W, Ru, Rh or Ir, nor of an exchange between centres, a silylation, an addition to an oxo or a transfer of O.", "In 47 random cases with a rate, most of them small, a separate search from other random starts gave one over ten times higher in 1 (2%), by 300,000 times, and over ten times lower in 2.", "DFT refines only the potential's lowest saddle for a stage, unless that fails. "], "molecules": {"SiClI2CH3": {"spin": "singlet", "reacting_bonds": ["Si–C 1.85 Å, order 1.19"], "charges_e": ["Si +0.27"], "dipole_D": 1.77, "symmetry_number": 1}, "HI": {"spin": "singlet", "reacting_bonds": ["H–I 1.61 Å, order 0.99"], "dipole_D": 0.51, "symmetry_number": 1}, "SiClI3": {"spin": "singlet", "reacting_bonds": ["Si–I 2.40 Å, order 1.23"], "charges_e": ["Si +0.20"], "dipole_D": 0.44, "symmetry_number": 3}, "CH4": {"spin": "singlet", "reacting_bonds": ["H–C 1.10 Å, order 1.00"], "dipole_D": 0.0, "symmetry_number": 12}}, "reaction_enthalpy_at_298_K_kJ_mol": {"ωB97M-V": -51.9, "PW6B95-D3(BJ)": -62.6, "PBE0-D3(BJ)": -58.2, "r²SCAN-D4": -56.5, "CCSD(T)": -55.5, "range": "10.7 kJ/mol, 19% of their mean size", "signs": "agree"}, "of_which_zero_point_kJ_mol": 8.1, "reaction_entropy_at_298_K_J_mol_K": -18.5, "ωB97M-V_reaction_free_energy_at_1_bar_kJ_mol": {"100 °C": -44.6, "200 °C": -41.9, "300 °C": -39.0, "400 °C": -35.8}, "paths": [{"whole_spin": "singlet", "tries": 192, "path": "The lowest found. A lower one may exist.", "stages": [{"saddle_between": "the reactants' complex and the products' complex, by descents in DFT", "imaginary_mode_cm-1": "548i", "enthalpy_over_the_free_reactants_at_298_K_kJ_mol": {"ωB97M-V": 214.2, "PW6B95-D3(BJ)": 198.4, "PBE0-D3(BJ)": 190.0, "r²SCAN-D4": 196.6, "CCSD(T)": 215.8, "range": "25.8 kJ/mol, 13% of their mean size", "signs": "agree"}, "of_which_zero_point_kJ_mol": 3.4, "entropy_at_298_K_J_mol_K": -159.8, "parting": ["Si–C 2.11 Å, order 0.66", "H–I 2.08 Å, order 0.35"], "forming": ["Si–I 2.96 Å, order 0.50", "H–C 1.26 Å, order 0.47"], "other_bonds_between_the_two": ["Si–H 1.80 Å, order 0.19"], "charge_on_the_first_reactants_atoms_e": 0.23, "structure_Å": "C 0.00 0.00 0.00; H -0.01 1.10 0.05; H 0.26 -0.38 1.00; H -0.98 -0.34 -0.36; Si 1.09 -1.48 -1.05; Cl -0.04 -2.94 -0.06; I 0.36 -1.89 -3.29; I 3.24 -2.00 -0.14; I 2.37 0.95 -2.14; H 0.91 0.29 -0.82"}]}], "rates": {"°C": [100, 200, 300, 400], "log10_rate_constant_cm3_per_molecule_and_s": {"ωB97M-V": [-44.7, -38.3, -34.1, -31.1], "PW6B95-D3(BJ)": [-42.5, -36.5, -32.6, -29.9], "PBE0-D3(BJ)": [-41.3, -35.6, -31.9, -29.2], "r²SCAN-D4": [-42.3, -36.3, -32.5, -29.7], "CCSD(T)": [-44.9, -38.5, -34.2, -31.2], "range": [3.6, 2.9, 2.3, 2.0]}, "ωB97M-V_log10_chance_per_collision": [-35.1, -28.7, -24.5, -21.6], "ωB97M-V_limited_at_300_°C_by": "a saddle", "ωB97M-V_tunnelling_factor_at_the_highest_saddle": [1.2, 1.1, 1.1, 1.1]}, "run_times": ["search over shapes, conformers and spins, with the learned potential OrbMol-v2, 4 runs (2 to 8 atoms): 7 to 22 s each on 4 vCPUs (AMD EPYC, Intel Xeon).", "ωB97X-D3(BJ) relaxations and vibrations, and single points in four functionals, in PySCF, 2 runs (5 to 8 atoms): 240 to 257 s each on 8 vCPUs (AMD EPYC).", "ωB97X-D3(BJ) relaxations and vibrations, and single points in four functionals, in PySCF, 2 runs (2 to 5 atoms): 11 to 15 s each on 4 vCPUs (AMD EPYC).", "search for a reaction's path, with the learned potential OrbMol-v2, 2 runs (10 atoms): 111 to 574 s each on 16 vCPUs (AMD EPYC, Intel Xeon).", "ωB97X-D3(BJ) saddle search and vibrations, and single points in four functionals, in PySCF (10 atoms): 2,482 s on 8 vCPUs (AMD EPYC).", "CCSD(T) in a triple-zeta basis, and MP2 in that and a quadruple-zeta one, in PySCF, 3 runs (5 to 10 atoms): 666 to 2,936 s each on 16 vCPUs (AMD EPYC).", "CCSD(T) in a triple-zeta basis, and MP2 in that and a quadruple-zeta one, in PySCF, 2 runs (2 to 5 atoms): 5 to 7 s each on 4 vCPUs (AMD EPYC)."]}